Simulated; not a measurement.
{"formula": "Au3O2(CO3)2", "space_group": "P2_1/c", "property": "band gap", "method": {"name": "HSE06, without phonons or spin–orbit coupling, but for the values that name the coupling", "program": "dft", "known_error": "We have no test on such magnets, and in our tests on 44 magnetic insulators of 3d metals HSE06 missed the measured gap by 0.7 eV on average."}, "notes": ["Whether the gap is direct is judged in the zone of the magnetic cell, which is twice as large as the crystal's primitive cell and folds its bands.", "That is with the moments along c, and is only an estimate, since a magnet's band edges may be other states in the two methods.", "The remaining notes are on the crystal's structure and ground state.", "r²SCAN can choose the wrong magnetic order, or give one to a crystal that really has none."], "caution": "The crystal's structure or ground state is in some doubt; see the notes after the results.", "values": {"band_gap_eV": 1.08, "gap_type": "indirect", "least_direct_gap_eV": 1.12, "band_gap_with_spin_orbit_eV": 1.06, "sizes_of_the_largest_moments_within_atomic_spheres_μB": {"Au": 0.26}}, "structure": {"cell": {"a": 5, "b": 6.143, "c": 11.555, "beta": 90.97}, "sites": [["Au", "2a", 0, 0, 0], ["Au", "4e", 0.2435, 0.0147, 0.5914], ["C", "4e", 0.3323, 0.6655, 0.3183], ["O", "4e", 0.0643, 0.1854, 0.4609], ["O", "4e", 0.1132, 0.5585, 0.3358], ["O", "4e", 0.418, 0.6846, 0.2156], ["O", "4e", 0.4573, 0.7512, 0.9049]], "relaxed_in": "r²SCAN", "starting_structure": "a guess, made by putting other elements into another crystal's structure, and relaxing or resizing it with learned potentials"}, "ground_state": {"method": "r²SCAN", "program": "dft", "energy_above_hull_meV_per_atom": 30, "band_gap_eV": 0.26, "band_gap_with_spin_orbit_eV": 0.24, "magnetic_order": "antiferromagnetic"}, "notes_on_the_results": {"notes": ["The gap with spin–orbit coupling is HSE06's, less the 0.02 eV that the coupling takes from the gap in r²SCAN on this structure.", "The coupling changes the ground state's gap, and its direct gaps on average, by so little that the bands are taken not to be inverted by it.", "The remaining notes are on the crystal's structure and ground state.", "The ground state's band edges weren't searched for again with spin–orbit coupling, so its gap with that may be too wide."]}, "run_times": {"this_property": ["HSE06 single point with band energies, 2 runs (52 atoms, 8 k-points, spin-polarised): 2.4 min (bands at 3 k-points) and 5.3 min (bands at 7 k-points) on 32 vCPUs (AMD EPYC)."]}}